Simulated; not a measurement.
{"reaction": "HfCpCl3 + HOSiH2OSiH2OH → Hf(OSiH2OSiH2OH)Cl3 + CpH", "site": "HOSiH2OSiH2OH stands for a pair of neighbouring silanols. The surface is silica.", "what": "Exchange. It breaks Hf–C and H–O, and makes Hf–O and H–C.", "abbreviations": {"CpH": "cyclopentadiene, C5H6", "Cp": "cyclopentadienyl, C5H5"}, "about": "In area-selective deposition, unwanted growth often starts at a few sites or flaws of the surface that should stay bare. This is one first reaction at such a site, of a precursor, a fragment of one, an inhibitor, a co-reactant or a by-product. The second reactant is a small molecule that stands for one site of a surface, and its other groups only cap the bonds that would go on into the solid. It's free in the gas, so it lacks the solid's stiffness, crowding and neighbouring sites, and a cap that bends round and binds can set a value or a trend. Each molecule is taken as a monomer, though some dimerise, as many of Al's do. The entropies and rates are those of two free molecules, so they don't give a chance of sticking to a surface. The reaction was listed by rule, so the same pair may react faster in another way, and its molecules may never have been made. A complex may be held by a cap, and needn't be the lowest. Formulas show which atoms were joined at the start, and no multiple bonds.", "method": {"program": "PySCF 2.15.1, in Gaussian basis sets with density fitting. Elements beyond Kr have scalar-relativistic core potentials, and lighter ones no relativity.", "search": "The learned potential OrbMol-v2 searched each molecule's shapes, conformers and spins. It sought the path from random guesses with the bonds half made, and by drawing the free molecules together, and followed each saddle down on both sides. Isomers of one complex are taken to interconvert freely.", "structures": "The lowest few forms of each molecule and the lowest path's saddles were relaxed in ωB97X-D3(BJ), in def2-TZVP with def2-SVP on C and H. So were that path's intermediates, and the reactants' complex and the deepest one where the potential binds them by over 34 kJ/mol, in one whole spin. That functional also gave the harmonic vibrations (by finite differences), the dipoles, the Mayer bond orders and the Hirshfeld charges, whose free atoms are spherical, spin-restricted Hartree–Fock ones.", "energies": "Single points on those structures in def2-TZVPD, with no counterpoise correction. ωB97M-V is the main method, and each molecule has the spin that is lowest in it. Open shells are unrestricted, and so is a singlet saddle, pair's complex or molecule with a partly filled d shell, where ωB97X-D3(BJ) finds that lower. Those states were tested for stability only in that functional, from which the others start. The d⁰ molecules of Cr, Ru and Os were tested too, unless a doubt says otherwise, but are taken as open shells only where all four functionals prefer that by 8 kJ/mol or more, since exact exchange favours it. Other singlet molecules are restricted and untested. r²SCAN has no exact exchange, and usually puts barriers too low. Spin–orbit coupling is left out, but for the levels of free O, OH and halogen atoms, which are from separate first-order PBE0 runs in our DFT code.", "CCSD(T)": "On restricted Hartree–Fock orbitals with a frozen core, in def2-TZVPP, plus MP2's change on going to def2-QZVPP. It isn't extrapolated to a complete basis. Transition metals' outer s and p shells, and the d shells of Ga to Br and In to I, are correlated in these valence bases with no counterpoise correction, which overbinds their saddles and complexes (by up to 26 kJ/mol, or 39%, in a few tests in MP2).", "thermal_terms": "Ideal gases at 1 bar, of rigid rotors with unscaled harmonic vibrations, each in one conformer. The entropy of modes under about 100 cm⁻¹ is damped by Grimme's formula. All the methods share these terms.", "rates": "Transition-state theory from the free reactants over each saddle, with Eckart's tunnelling. That is in series with their meeting, as hard spheres 5 Å across, and with the products' parting, by detailed balance with such a meeting (or for a single product, with its falling apart at kT/h). They're forward rates, in the limit of high pressure, with any complex in a steady state. An error of 10 kJ/mol changes one eightfold at 300 °C. The shared entropies' error can be tenfold too, and isn't in the spread."}, "known_errors": ["Against measurements on small molecules, ωB97M-V missed three of our five marks. Its reaction enthalpies are off by 7 kJ/mol on average (8%) in 27 cases with no transition metal, which passed, and by 20 (24%) in 14 with one, which missed. Its 16 rates of abstraction are off threefold on average, which passed. Its 12 other rates are off twentyfold, and their changes between like cases by 106%, which missed. The worst are its only two of transition metals: Ti(NMe2)4 with NH3 is ten million times too slow, for no known reason, and Fe(CO)4 with H2, which changes spin, 20,000 times too fast. Its 20 activation energies are off by 7 kJ/mol (42%), which missed. In that order CCSD(T), which lacks that Ti case, is off by 6%, 16%, elevenfold, eightfold and 21%. Four more cases have no calculated rate. Nearly all the rates are of silanes and germanes, and none is of Mo, W, Ru, Rh or Ir, nor of an exchange between centres, a silylation, an addition to an oxo or a transfer of O.", "In 47 random cases with a rate, most of them small, a separate search from other random starts gave one over ten times higher in 1 (2%), by 300,000 times, and over ten times lower in 2.", "DFT refines only the potential's lowest saddle for a stage, unless that fails. ", "No site's model was checked against a measurement on a surface. So a small difference between two sites may be chance."], "molecules": {"HfCpCl3": {"spin": "singlet", "reacting_bonds": ["Hf–C 2.47 Å, order 0.37; summed over that group's 5 donor atoms, 1.82"], "charges_e": ["Hf +0.56"], "dipole_D": 4.32, "symmetry_number": 1}, "HOSiH2OSiH2OH": {"spin": "singlet", "reacting_bonds": ["H–O 0.97 Å, order 0.93"], "dipole_D": 2.44, "symmetry_number": 1}, "Hf(OSiH2OSiH2OH)Cl3": {"spin": "singlet", "reacting_bonds": ["Hf–O 1.93 Å, order 1.04"], "charges_e": ["Hf +0.69"], "dipole_D": 5.18, "symmetry_number": 1}, "CpH": {"spin": "singlet", "reacting_bonds": ["H–C 1.11 Å, order 0.92"], "dipole_D": 0.49, "symmetry_number": 2}}, "reaction_enthalpy_at_298_K_kJ_mol": {"ωB97M-V": -36.6, "PW6B95-D3(BJ)": -28.6, "PBE0-D3(BJ)": -28.2, "r²SCAN-D4": -39.9, "CCSD(T)": -39.0, "range": "11.7 kJ/mol, 34% of their mean size", "signs": "agree"}, "of_which_zero_point_kJ_mol": -1.8, "reaction_entropy_at_298_K_J_mol_K": -20.6, "ωB97M-V_reaction_free_energy_at_1_bar_kJ_mol": {"100 °C": -28.9, "200 °C": -26.8, "300 °C": -24.6, "400 °C": -22.5}, "paths": [{"whole_spin": "singlet", "tries": 224, "path": "The lowest found. A lower one may exist.", "stages": [{"saddle_between": "the reactants' complex and the products' complex, by descents on the potential, whose saddle is like this one", "imaginary_mode_cm-1": "1238i", "enthalpy_over_the_free_reactants_at_298_K_kJ_mol": {"ωB97M-V": 9.9, "PW6B95-D3(BJ)": 14.0, "PBE0-D3(BJ)": 8.7, "r²SCAN-D4": -4.3, "range": "18.3 kJ/mol, 198% of their mean size", "signs": "differ"}, "of_which_zero_point_kJ_mol": -9.4, "entropy_at_298_K_J_mol_K": -228.3, "parting": ["Hf–C 2.53 Å, order 0.44; summed over that group's 5 donor atoms, 0.76", "H–O 1.23 Å, order 0.38"], "forming": ["Hf–O 2.09 Å, order 0.64", "H–C 1.42 Å, order 0.46"], "other_bonds_between_the_two": ["Hf–O 2.35 Å, order 0.34"], "charge_on_the_first_reactants_atoms_e": -0.13, "structure_Å": "Hf 0.00 0.00 0.00; C -3.18 1.59 0.95; H -4.23 1.66 0.68; C -2.59 0.49 1.65; H -3.04 -0.49 1.81; C -1.28 0.85 2.00; H -0.62 0.27 2.65; C -1.08 2.24 1.63; H -0.18 2.82 1.81; C -2.24 2.69 1.02; H -2.40 3.68 0.58; Cl -0.49 -2.17 0.76; Cl 1.99 0.44 1.27; Cl 0.84 -0.74 -2.11; O 0.75 2.05 -0.86; H 1.56 2.22 -0.36; Si 0.65 2.61 -2.45; H 1.76 2.05 -3.24; H 0.72 4.08 -2.39; O -0.80 2.14 -2.98; Si -1.96 1.05 -2.59; H -1.89 -0.12 -3.48; H -3.27 1.73 -2.65; O -1.73 0.59 -1.01; H -2.52 1.04 -0.18"}], "lowest_complexes_found": [{"what": "the reactants' complex", "enthalpy_over_the_free_reactants_at_298_K_kJ_mol": {"ωB97M-V": -96.4, "PW6B95-D3(BJ)": -98.9, "PBE0-D3(BJ)": -82.6, "r²SCAN-D4": -81.9, "range": "17.0 kJ/mol, 19% of their mean size", "signs": "agree"}, "entropy_at_298_K_J_mol_K": -233.6, "parting": ["Hf–C 2.48 Å, order 0.38; summed over that group's 5 donor atoms, 1.92", "H–O 0.97 Å, order 0.87"], "forming": ["Hf–O 2.38 Å, order 0.35", "H–C 3.15 Å, order 0.00"], "other_bonds_between_the_two": ["Hf–O 2.34 Å, order 0.34"], "charge_on_the_first_reactants_atoms_e": -0.21}]}], "rates": {"°C": [100, 200, 300, 400], "log10_rate_constant_cm3_per_molecule_and_s": {"ωB97M-V": [-19.3, -19.0, -18.7, -18.4], "PW6B95-D3(BJ)": [-19.9, -19.4, -19.0, -18.7], "PBE0-D3(BJ)": [-19.2, -18.8, -18.5, -18.3], "r²SCAN-D4": [-17.7, -17.6, -17.5, -17.4], "range": [2.2, 1.8, 1.5, 1.3]}, "ωB97M-V_log10_chance_per_collision": [-9.7, -9.4, -9.1, -8.9], "ωB97M-V_limited_at_300_°C_by": "a saddle", "ωB97M-V_tunnelling_factor_at_the_highest_saddle": [2.4, 1.8, 1.5, 1.4]}, "doubts": ["Some of these results are doubtful; see the notes after them."], "notes_on_the_results": {"doubts": ["In the product the new group has bent back and binds the metal again (Hf–O 2.34 Å, order 0.30), which lowers its enthalpy and entropy. A surface may not allow that, unless it's by a neighbouring group of the site itself.", "The proton passes straight from the first OH. ", "The highest saddle is also held by another of the model's groups (Hf–O 2.35 Å, order 0.34). Unless that is a neighbouring group of the site itself, a surface may not offer it, so the saddle may lie too low."]}, "run_times": ["search over shapes, conformers and spins, with the learned potential OrbMol-v2, 4 runs (11 to 14 atoms): 20 to 59 s each on 4 vCPUs (AMD EPYC, Intel Xeon).", "ωB97X-D3(BJ) relaxations and vibrations, and single points in four functionals, in PySCF, 2 runs (11 to 14 atoms): 267 to 1,043 s each on 8 vCPUs (AMD EPYC).", "ωB97X-D3(BJ) relaxations and vibrations, and single points in four functionals, in PySCF (14 atoms): 1,111 s on 16 vCPUs (AMD EPYC).", "ωB97X-D3(BJ) relaxations and vibrations, and single points in four functionals, in PySCF (11 atoms): 154 s on 4 vCPUs (AMD EPYC).", "search for a reaction's path, with the learned potential OrbMol-v2, 2 runs (25 atoms): 712 to 1,330 s each on 16 vCPUs (AMD EPYC, Intel Xeon).", "ωB97X-D3(BJ) saddle search and vibrations, and single points in four functionals, in PySCF (25 atoms): 2,616 s on 32 vCPUs (AMD EPYC).", "ωB97X-D3(BJ) relaxation of a complex, its vibrations, and single points in four functionals, in PySCF (25 atoms): 3,216 s on 32 vCPUs (AMD EPYC).", "CCSD(T) in a triple-zeta basis, and MP2 in that and a quadruple-zeta one, in PySCF, 2 runs (14 atoms): 4,090 to 5,719 s each on 32 vCPUs (AMD EPYC).", "CCSD(T) in a triple-zeta basis, and MP2 in that and a quadruple-zeta one, in PySCF, 2 runs (11 atoms): 295 to 599 s each on 8 vCPUs (AMD EPYC)."]}